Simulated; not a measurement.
{"film": "amorphous In–Ga–Zn oxide (In:Ga:Zn = 5:1:6)", "defect": "an added N₂ molecule", "series": "N₂ molecules in amorphous In–Ga–Zn oxide (In:Ga:Zn = 5:1:6), from site to site", "method": "Plane-wave PAW DFT in our DFT code, at the one k-point (¼, ¼, ¼) and at the film's own fixed lattice. r²SCAN found the structures, with the middle of a smooth cutoff at 330 eV in the searches and then at 540 eV. HSE06, DD-PBE0 and HISS are single points at those structures, at 510 eV. DD-PBE0 has 1/ε∞ = 0.256 of exact exchange, by the film's calculated ε∞, and HISS is a double range-separated hybrid. An even number of electrons was relaxed without spin, and then tested for a lower magnetic state in r²SCAN, but not in the hybrids. \"HSE06, relaxed\" is no single point, but has each structure converged again in HSE06. At each charge DFT relaxed starting structures about the site. Where a first round of those gave a form of the wanted sort, with an even number of electrons, a learned potential proposed more. The lowest form of that sort was taken, which needn't be the lowest in the cell. Where hops were searched, it then settled, step by step, into any lower minimum that it reaches with its charge kept, either over less than 0.2 eV or, if that minimum is no hop away, by a way no higher than its lowest hop. The film wasn't annealed about it. Only whole, neutral N₂ was searched. The first starts lay within about 3.5 Å of the chosen O, and were followed wherever they relaxed to. No dispersion correction was added, which would lower a molecule's energy in the film. Its turning and rattling are treated as harmonic vibrations, which is crude in a wide void. A formation energy counts from the free molecule at rest. The edges are from a 2×2×2 mesh through Γ. Electrons that spread over more than a quarter of the atoms are the band's, and give no value. Atoms' charges and spins, lengths and harmonic wavenumbers are r²SCAN's, the last with all but the defect's own atoms held. A free energy adds the ideal gases, those atoms' modes and an O₂'s spin states, less the chosen O's three modes for each O of the film that those atoms include or replace, and no other change in the film's vibrations or edges. To see whether the glass itself had relaxed, each of r²SCAN's forms was undone and relaxed, which can miss a gain. A form one hop away wasn't, and may include one. It's the end of a hop that was recorded, and others may end lower. In, Ga and Zn count as bonded to O, F or N within 2.65, 2.35 and 2.5 Å, and to Cl within 0.35 more. Two anions are bonded within 2.1 Å, or 2.3 with Cl. A metal's count of O leaves out an added O₂. Its bond to O is broken or made if it passes that length by 0.15 Å on both sides. Coordinates are in Å from the middle of the defect's anions, or from the O that has most of a lone hole, as are a form's distances to the chosen site and to other forms. The film's change leaves out any atom that is added or taken out, with its bonds.", "film's_making": "The film is modelled by 7 cubic, periodic and stoichiometric cells of 162 atoms, with no surface and no hydrogen of their own. A learned potential cooled each from a melt, at 10 K/ps from 1,900 to 700 K, at no pressure. 1 more of this film's cells was dropped for beginning to crystallise. r²SCAN relaxed the cells to zero pressure, though a cube keeps a shear stress of about 1 GPa, and aged them: it put a vacancy (neutral, and +2) or a proton at each O, or a hydride beside each metal atom, relaxed, undid that and relaxed again, and kept any form that was over 0.04 eV lower with no O–O or metal–metal bond. A wider search can still find lower ones. A sputtered or ALD film isn't made so, and its structure may differ.", "known_errors": "At 30 sites of ten such defects in three compositions, r²SCAN's search was repeated with up to twice the starts and other random shakes. Of their 55 forms, 51 kept their energy within 0.05 eV. The other four differed by 0.3 to 0.5 eV (20 to 35% of r²SCAN's mean gap), two each way, so a search can miss a lower form. In cells four times as large, relaxed again in r²SCAN at the lower cutoff and with no new search, 55 formation energies moved by 0.13 eV, and 39 levels by 0.12 (root mean squares; both about 9% of that gap). Those of charged added O, of two holes and of two trapped electrons moved by up to 0.5. At the same structures, 16 r²SCAN levels differed in VASP by 0.04 eV, and 47 formation energies by 0.08 (root mean squares; 3 and 6% of that gap).", "lab_check": "No energy or level of this defect in an amorphous film was compared with a measurement, so those and their trends with composition are unchecked.", "cell": {"atoms": "In30 Ga6 Zn36 O90", "side_Å": 12.73, "film's_density_g/cm³": 6.14}, "site": "cell 7, site 109, an O that was chosen beside its cell's widest void", "cell's_gap_eV": {"r²SCAN": 1.12, "HSE06": 2.21, "DD-PBE0": 2.95, "HISS": 3.11, "HSE06, relaxed": 2.25}, "charges": [{"charge": "0", "starting_structures": "27", "it_is": "an N₂ molecule", "bonds": ["N–N at 1.097 Å"], "its_anions": [{"atom": "N", "its_metals_(and_how_many_O_each_has)": "none", "Bader_charge_e": 0.0}, {"atom": "N", "its_metals_(and_how_many_O_each_has)": "Zn at 2.44 Å (4 O)", "Bader_charge_e": -0.12}], "from_the_chosen_site_Å": 2.21, "film's_change": {"furthest_move": "O by 1.37 Å", "move_over_0.5_Å": "3 O and 1 Zn", "bonds_broken": "2 In–O and 2 Zn–O", "bonds_made": "1 In–O and 2 Zn–O"}, "atoms_within_3.5_Å_xyz": "N 0.53 0.04 0.15; N -0.53 -0.04 -0.15; O 0.08 0.02 2.53; Zn -0.63 2.38 -0.86; Zn -1.05 -1.45 -2.07; O 1.23 2.58 -0.12; O 0.82 -1.19 -2.54; O 2.00 -2.14 0.66; O -1.15 -2.77 -0.53; O -0.53 1.47 -2.65; In 2.51 -1.36 -1.23; Zn -3.26 0.31 -0.22; O 2.75 0.74 -1.74; O -2.49 2.19 -0.37; O -2.76 -0.49 -1.97; In 1.94 -1.06 2.63; In -1.78 -0.65 2.88; Zn 0.64 -3.40 0.10", "its_own_atoms'_wavenumbers_cm⁻¹": [2347, 274, 228, 191, 171, 134], "formation_energy_eV": {"r²SCAN": 1.1, "HSE06": 1.46, "DD-PBE0": 1.44, "HISS": 1.3, "HSE06, relaxed": 1.45}, "to_add_for_a_free_energy_eV": {"against": "1 bar of N₂"}}], "notes": ["At charge 0, this is the form into which it settled while its hops were searched, 0.03 eV under the first search's lowest in r²SCAN.", "At charge 0, the film doesn't go back once the defect is undone, but in r²SCAN stays 0.10 eV over where it began."], "note_on_the_runs": "A run of rough relaxations has up to four, with the time of all and the steps of the longest.", "run_times": ["rough r²SCAN relaxations of a search, in our DFT code, 9 runs (162 to 164 atoms): 58 to 1,791 s each on 4 vCPUs (AMD EPYC, Intel Xeon).", "relaxations with a learned potential, and not DFT (164 atoms): 8 s on one shared H100.", "r²SCAN relaxation and single point, in our DFT code, 4 runs (162 to 164 atoms): 161 to 580 s each on 8 vCPUs (AMD EPYC, Intel Xeon).", "single points in HSE06, DD-PBE0, HISS, with the search for lower states, in our DFT code, 2 runs (164 atoms): 40 to 56 s each on one H100.", "HSE06 relaxation and single point, in our DFT code, 2 runs (164 atoms): 22 to 26 s each on one H100.", "r²SCAN force constants by finite differences, in our DFT code, 3 runs (162 to 164 atoms): 409 to 691 s each on 8 vCPUs (Intel Xeon).", "the molecule N₂ in each method, with its modes, in our DFT code (2 atoms): 102 s on 8 vCPUs (AMD EPYC).", "rough r²SCAN relaxations of a search, in our DFT code (162 atoms): 50 s on 8 vCPUs (AMD EPYC).", "r²SCAN relaxation and single point, in our DFT code (162 atoms): 15 s on one H200.", "single points in HSE06, DD-PBE0, HISS, with the search for lower states, in our DFT code (162 atoms): 44 s on one H200.", "HSE06 relaxation and single point, in our DFT code (162 atoms): 24 s on one H200.", "single points in r²SCAN, HSE06, DD-PBE0, HISS, with the search for lower states, in our DFT code (162 atoms): 116 s on one H200.", "single points in HSE06, with the search for lower states, in our DFT code (162 atoms): 35 s on one H200."]}